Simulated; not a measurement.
{"material": "amorphous Si₅₇Sc₂₃Al₁₁La₉ oxynitride with 31% N", "family": "silicate, aluminate and oxynitride glasses", "design": {"Al": 11, "Mg": 0, "Sr": 0, "La": 9, "Y": 0, "Sc": 23, "Ta": 0, "Ti": 0, "nitrogen": 31}, "nominal_atomic_percent": {"Si": 22.39, "Sc": 9.04, "Al": 4.32, "La": 3.54, "O": 41.89, "N": 18.82}, "method": "One small cell of this glass, which a learned potential quenched from the melt. r²SCAN in the DFT code relaxed the atoms without spin, in a cell whose volume the potential had set, and HSE06 was run on the result. A gap lies between a cell's highest filled and lowest empty levels at Γ, so tail and defect states count. The formation energy is from the elements' crystals and O₂ and N₂ molecules, with no correction. The quench is many orders of magnitude faster than any real melt's, and the glass has no hydrogen or pores, so a deposited film may be denser or lighter. This composition may crystallise, unmix or lose nitrogen when it is really melted.", "check_against_measurements": "None of these values has been checked against measurements.", "atoms_in_the_cell": {"Al": 3, "La": 3, "N": 15, "O": 33, "Sc": 7, "Si": 18}, "shows_crystalline_order": false, "formation_energy_ev_per_atom": -2.576, "r2scan_gap_ev": 3.264, "hse06_gap_ev": 4.57, "relaxation": {"converged": true, "steps": 7, "energy_change_ev": -0.121, "largest_force_left_ev_per_angstrom": 0.041}, "structure_from_the_learned_potential": {"cubic_cell_side_angstrom": 10.048, "positions_angstrom": {"Al": [[8.133, 9.406, 3.801], [0.383, 8.599, 2.75], [2.363, 2.879, 8.176]], "La": [[4.856, 6.825, 5.24], [4.006, 0.475, 9.985], [0.107, 5.267, 2.799]], "N": [[7.317, 8.704, 9.952], [1.156, 7.328, 1.731], [10.009, 1.699, 5.368], [1.605, 9.077, 9.515], [1.077, 1.529, 8.139], [6.972, 1.04, 1.413], [2.524, 3.276, 9.999], [4.982, 2.562, 1.003], [4.358, 8.139, 9.993], [3.386, 4.743, 5.116], [9.613, 6.982, 9.28], [6.678, 6.509, 9.141], [3.557, 4.734, 2.156], [5.492, 3.418, 3.993], [6.103, 4.388, 7.38]], "O": [[6.724, 5.683, 3.807], [8.866, 4.369, 7.864], [4.583, 5.029, 9.73], [3.895, 9.604, 7.557], [8.228, 3.499, 4.258], [9.149, 0.382, 9.676], [0.619, 5.558, 5.093], [4.536, 6.531, 7.508], [4.201, 9.971, 2.483], [8.225, 7.735, 7.168], [2.067, 6.869, 6.584], [0.042, 3.998, 0.49], [8.492, 6.697, 2.263], [3.314, 2.345, 3.6], [3.779, 9.072, 5.033], [8.968, 9.529, 2.15], [0.521, 9.347, 6.734], [7.53, 2.409, 6.591], [1.006, 3.057, 2.566], [2.334, 0.98, 5.792], [7.244, 3.8, 1.862], [2.073, 6.456, 9.549], [7.222, 2.862, 9.335], [5.865, 6.975, 1.677], [3.907, 2.306, 7.639], [6.788, 8.265, 3.762], [1.134, 1.276, 0.797], [5.019, 1.133, 5.458], [7.584, 0.918, 4.371], [9.543, 8.424, 4.318], [1.756, 9.626, 3.319], [3.534, 7.469, 3.233], [1.745, 4.338, 7.313]], "Sc": [[3.065, 7.817, 8.265], [5.036, 3.075, 6.184], [9.969, 7.607, 6.173], [1.489, 1.61, 3.883], [3.379, 6.689, 1.324], [5.421, 1.398, 3.201], [0.337, 5.061, 8.856]], "Si": [[0.824, 0.862, 6.587], [5.493, 5.551, 8.424], [8.388, 2.114, 5.203], [3.83, 3.915, 3.636], [3.301, 9.038, 3.44], [3.812, 0.304, 6.135], [1.988, 5.318, 5.974], [8.062, 9.985, 0.758], [5.962, 7.674, 0.155], [1.175, 2.914, 0.935], [7.029, 6.957, 2.796], [0.701, 0.471, 9.441], [6.917, 4.071, 3.445], [8.063, 7.504, 8.785], [6.673, 2.598, 0.805], [3.954, 3.873, 0.708], [0.932, 7.593, 0.048], [7.505, 3.538, 7.85]]}}, "structure_relaxed_by_dft": {"cubic_cell_side_angstrom": 10.048, "positions_angstrom": {"Al": [[8.14, 9.42, 3.812], [0.362, 8.56, 2.766], [2.364, 2.898, 8.175]], "La": [[4.851, 6.787, 5.263], [3.951, 0.49, 9.966], [0.088, 5.246, 2.765]], "N": [[7.372, 8.672, 9.991], [1.161, 7.303, 1.739], [10.005, 1.708, 5.368], [1.567, 9.055, 9.502], [1.108, 1.525, 8.139], [7.002, 1.056, 1.411], [2.532, 3.283, 9.999], [4.99, 2.57, 0.991], [4.373, 8.157, 10.0], [3.384, 4.735, 5.123], [9.626, 6.944, 9.274], [6.677, 6.512, 9.14], [3.538, 4.743, 2.153], [5.477, 3.424, 3.993], [6.104, 4.393, 7.373]], "O": [[6.718, 5.698, 3.805], [8.879, 4.37, 7.841], [4.574, 5.035, 9.725], [3.871, 9.611, 7.548], [8.204, 3.51, 4.278], [9.147, 0.401, 9.663], [0.62, 5.546, 5.063], [4.532, 6.527, 7.511], [4.199, 9.988, 2.521], [8.226, 7.736, 7.186], [2.068, 6.863, 6.576], [0.038, 3.966, 0.492], [8.518, 6.753, 2.28], [3.308, 2.351, 3.576], [3.747, 9.044, 5.046], [8.989, 9.546, 2.163], [0.532, 9.364, 6.747], [7.533, 2.395, 6.612], [1.005, 3.024, 2.562], [2.331, 0.994, 5.777], [7.243, 3.822, 1.87], [2.093, 6.455, 9.562], [7.241, 2.884, 9.337], [5.881, 6.968, 1.674], [3.893, 2.327, 7.613], [6.798, 8.278, 3.743], [1.167, 1.26, 0.778], [5.004, 1.124, 5.444], [7.578, 0.934, 4.376], [9.532, 8.43, 4.339], [1.752, 9.601, 3.32], [3.55, 7.461, 3.214], [1.732, 4.347, 7.309]], "Sc": [[3.057, 7.812, 8.265], [5.025, 3.071, 6.196], [9.967, 7.635, 6.204], [1.498, 1.589, 3.858], [3.375, 6.704, 1.307], [5.395, 1.41, 3.203], [0.332, 5.041, 8.867]], "Si": [[0.834, 0.878, 6.581], [5.497, 5.55, 8.431], [8.382, 2.124, 5.214], [3.824, 3.925, 3.629], [3.302, 9.025, 3.452], [3.8, 0.297, 6.122], [1.966, 5.313, 5.968], [8.08, 9.994, 0.759], [5.983, 7.678, 0.163], [1.183, 2.896, 0.931], [7.05, 6.968, 2.79], [0.699, 0.463, 9.427], [6.899, 4.08, 3.447], [8.075, 7.481, 8.799], [6.684, 2.605, 0.804], [3.954, 3.881, 0.706], [0.933, 7.566, 0.054], [7.511, 3.552, 7.848]]}}, "run_times": ["a learned potential's quench at 7 K/ps in LAMMPS, 4 melts to a run, 4 runs (397 to 402 atoms): 4,803 to 4,927 s each on 4 vCPUs (AMD EPYC).", "a learned potential's quench of 6 small cells in LAMMPS (79 atoms): 211 s on 4 vCPUs (AMD EPYC).", "r²SCAN relaxation, 6 runs (79 to 81 atoms): 21 to 102 s each on 16 vCPUs (Intel Xeon).", "r²SCAN single point, 6 runs (79 to 81 atoms): 6 to 10 s each on 16 vCPUs (Intel Xeon).", "HSE06 single point, 6 runs (79 to 81 atoms): 17 to 40 s each on 16 vCPUs (Intel Xeon)."]}